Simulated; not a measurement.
{"formula": "Mn4As6S3", "space_group": "R3m", "property": "magnetic ground state among collinear orders", "method": {"name": "r²SCAN", "program": "dft", "known_error": "On metals of V to Ni other than oxides and halides in our tests, it told rightly whether a magnet has a net moment or is an antiferromagnet in 82 of 96, made strong magnets' net moments 14% too large on average, and gave moments to 13 of 22 that have no magnetic order. Its competing phases and elements may have used any of our builds. Put on one zero, their energies agreed within 0.13 meV per atom in nine of ten, but about one magnetic run in fifty ended in another state."}, "notes": ["The moments are spins alone, and a site's is that within a sphere whose radius is about 0.4 of its atom's shortest bond.", "A label such as Mn1 counts that element's sites, in the structure's order.", "Plain r²SCAN's moments in the antiferromagnetic metals that we tested were about right where the measured ones are large, but 1 to 2 μB too high where those are about 2 μB or less. Plain r²SCAN also gives moments, small or large, to many metals that have no magnetic order."], "caution": "Some of these results are doubtful; see the notes after them.", "structure": {"cell": {"a": 7.129, "c": 17.41}, "sites": [["Mn", "3a", 0, 0, 0], ["Mn", "9b", 0.1503, 0.8497, 0.8652], ["As", "3a", 0, 0, 0.2677], ["As", "3a", 0, 0, 0.4055], ["As", "3a", 0, 0, 0.7731], ["As", "9b", 0.1356, 0.8644, 0.1106], ["S", "9b", 0.1694, 0.8306, 0.6022]], "relaxed_in": "r²SCAN", "starting_structure": "a guess, made by putting other elements into another crystal's structure, and relaxing or resizing it with learned potentials"}, "values": {"magnetic_order": "antiferromagnetic", "kind_of_order_is_decided_in_this_method": true, "net_moment_μB_per_formula_unit": 0.0, "site_moments_μB": {"Mn1": [3.04, -3.04], "Mn2": [2.99, -2.99], "As1": [0.16, -0.16], "As2": [0.04, -0.04], "As3": [0.29, -0.29], "As4": [0.18, -0.18], "S": [0.04, -0.04]}, "list_of_orders": [{"order": "the ground state's order (spins opposed in all of the Mn1–Mn2 pairs at 2.98 Å, none of the Mn2–Mn2 pairs at 3.93 Å and none of the Mn1–Mn2 pairs at 4.11 Å)", "energy_meV_per_magnetic_atom": -18.3}, {"order": "spins opposed in all of the Mn1–Mn2 pairs at 2.98 Å, none of the Mn2–Mn2 pairs at 3.93 Å and all of the Mn1–Mn2 pairs at 4.11 Å", "energy_meV_per_magnetic_atom": 0}, {"order": "spins opposed in all of the Mn1–Mn2 pairs at 2.98 Å, 2/3 of the Mn2–Mn2 pairs at 3.93 Å and 1/3 of the Mn1–Mn2 pairs at 4.11 Å", "energy_meV_per_magnetic_atom": 3.0}]}, "ground_state": {"method": "r²SCAN", "program": "dft", "energy_above_hull_meV_per_atom": 208}, "notes_on_the_results": {"notes": ["By their coarse meshes of k-points, the list's energies can be several meV off.", "Spins are opposed in all of the Mn1–Mn2 pairs at 2.99 Å and in none of the Mn2–Mn2 pairs at 3.22 Å. The spins form (001) layers 2.4 to 3.5 Å apart, two up and two down.", "This is the lowest state found from ten collinear starts. The list's distances and energies, per Mn, are from rougher runs with fewer k-points, on the structure relaxed from parallel spins. With the two compared states relaxed and with the full k-points, this state lies 20 meV per Mn below the state that parallel spins led to. Some spins of a parallel start turned over by themselves, so there is no relaxed parallel state to compare with. The list leaves out further states, from +44 up."]}}